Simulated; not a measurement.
{"subject": "Diffusion of Rh's own atoms along the Σ9 (114)[1-10] symmetric tilt boundary of Rh (fcc)", "series": ["Solutes and the host's own atoms diffusing along the Σ9 (114)[1-10] symmetric tilt boundary of Rh (fcc), in which the moving element changes", "Diffusion of the host's own atoms along grain boundaries of Rh (fcc), in which the boundary changes", "Diffusion of the host's own atoms along the Σ9 (114)[1-10] symmetric tilt boundary of metals, in which the host changes"], "method": "Plane-wave PAW r²SCAN, at a cutoff of 450 eV, with no spin–orbit coupling, zero-point energy, tunnelling or entropy. The periodic cell has 216 sites and one defect, 10.7 Å from its images. Its size is fixed, as are the atoms at its second boundary, 12.3 Å away. The perfect crystal's cell has 108 sites, and meshes that are about as dense. A learned potential proposed the defect's forms and the hops between them, some of several atoms at once, within about 4.5 Å of the boundary. An optimiser of ours then relaxed on r²SCAN's forces the forms that might be lowest, and the forms and saddles of the lowest routes, aiming at 0.03 eV/Å, on 4 k-points and with a Gaussian smearing of 0.25 eV. Those runs had no spin. Each relaxed hop was traced from end to end, in steps that move no atom by more than about 1 Å, so a short one may have no points but its ends and its top. No frequencies were calculated. Each energy is a single point on 20 k-points, with a search for lower electronic states, extrapolated from a smearing of 0.15 eV. There the program solves a few k-points and interpolates to the rest, and the search's trials take a coarser mesh. The other methods are such single points on r²SCAN's deciding structures, on 20 k-points, scaled to their own volume of Rh: PBEsol (360 eV, lengths × 0.9943) and RPBE (360 eV, lengths × 1.0142). Lengths, charges and moments are r²SCAN's. A route is a chain of hops that carries the defect on without end, at least partly along the named direction, and its migration barrier is its highest point over that defect's lowest form. An activation energy adds the cost of forming that defect, with the host's atoms taken from or given to the perfect crystal.", "known_errors": "In random cases without a gap, a second search, twice as hard and on another potential, changed the easiest direction's value by 0.03 eV on average (2% of the mean value), and by over 0.1 eV in 4 of 32, and the other direction's by 0.02 eV on average (1% of the mean value), and by over 0.1 eV in 3 of 32. In tests, mostly of metals' grain boundaries, a new search in a cell of about twice the area changed the easiest direction's value by 0.15 eV on average (8% of the mean value), and by over 0.1 eV in 7 of 12, and the other direction's by 0.13 eV on average (6% of the mean value), and by over 0.1 eV in 3 of 11. One ordered boundary or interface at 0 K isn't a real one, which is more disordered and has many routes.", "lab_check": "This sort missed its lab check, of activation energies in metals. Differences between guests in one metal were off by 0.41 eV, or 148% of their measured size. Differences between metals' self-diffusion were off by 0.50 eV, or 54% of their measured size. Most guests' measurements are of the triple product, which includes segregation, and were compared with the route's top over the guest in the perfect crystal. The median of three of our higher-energy boundaries stood for a polycrystal. Each was taken in its easiest direction, though a real polycrystal needs the harder ones too.", "clean_boundary": {"method": "r²SCAN", "crystal": "fcc", "sigma": 9, "disorientation_deg": 38.94, "energy_J_m2": 1.258, "excess_volume_A": 0.16, "work_of_separation_J_m2": 4.35, "roomiest_hole_radius_A": 2.01, "roomiest_hole_radius_in_the_bulk_A": 1.9, "repeat_in_coincidence_cells": 1, "found_by": "A search of 1,774 trials on interatomic potentials, ranked by the learned PET-MAD, varied the grains' slide, the boundary's number of atoms and its repeat, at the crystal's composition. r²SCAN relaxed the lowest candidates, and this is the lowest of those that ended soundly, or the simplest that ties with it. Another form lies within 3% of its energy."}, "in_the_perfect_crystal": [{"defect": "the Rh vacancy", "searched": {"PET-MAD": {"starts": 5, "forms": 1, "paths": 1}, "r²SCAN": {"forms": 1, "paths": 1}}, "forms": [{"form": "A", "emptiest_Rh_site_before_it_was_emptied": {"neighbours_A": {"Rh": [2.69, 2.69, 2.69, 2.69, 2.69, 2.69, 2.69, 2.69, 2.69, 2.69, 2.69, 2.69]}, "next_atom_beyond_those_A": 3.8, "Voronoi_volume_A3": 13.7}, "nearest_atom_to_that_site_now_A": 2.64, "over_the_lowest_form_eV": {"r²SCAN": 0.0}}], "formation_energy_eV": {"r²SCAN": 1.81, "PBEsol": 2.05, "RPBE": 1.69}, "main_hops": [{"hop": 1, "between_forms": ["A", "A"], "atoms_that_move_A": [["Rh", 2.6]], "Rh_at_the_top": {"neighbours_A": {"Rh": [2.46, 2.46, 2.46, 2.46, 2.9, 2.9, 2.9, 2.9]}, "next_atom_beyond_those_A": 3.53, "Voronoi_volume_A3": 17.2, "Bader_charge_e": 0.08}, "top_over_its_two_ends_eV": {"r²SCAN": [1.89, 1.89]}, "top_over_the_lowest_form_eV": {"r²SCAN": 1.89}}], "lowest_route_in_any_direction": {"hops_in_a_repeat": 1, "repeat_A": 2.69, "highest_hop": 1, "migration_barrier_eV": {"r²SCAN": 1.89, "PBEsol": 2.03, "RPBE": 1.74}}}, {"defect": "the Rh interstitial", "searched": {"PET-MAD": {"starts": 40, "forms": 3, "paths": 820}, "r²SCAN": {"forms": 3, "paths": 1, "further_tops_looked_at": 4}}, "forms": [{"form": "A", "Rh_atom_farthest_off_a_site": {"neighbours_A": {"Rh": [2.32, 2.32, 2.32, 2.32, 2.32, 2.32]}, "next_atom_beyond_those_A": 3.26, "Voronoi_volume_A3": 12.1, "from_the_nearest_Rh_site_A": 1.9, "Bader_charge_e": -0.0}, "host_atoms_well_off_their_sites": 1, "over_the_lowest_form_eV": {"r²SCAN": 0.0}}, {"form": "B", "Rh_atom_farthest_off_a_site": {"neighbours_A": {"Rh": [2.17, 2.36, 2.36, 2.37, 2.37, 2.73, 2.86, 2.87, 2.88, 2.88]}, "next_atom_beyond_those_A": 3.76, "Voronoi_volume_A3": 12.3, "from_the_nearest_Rh_site_A": 1.09, "Bader_charge_e": -0.01}, "host_atoms_well_off_their_sites": 2, "over_the_lowest_form_eV": {"r²SCAN": 0.24}}], "formation_energy_eV": {"r²SCAN": 6.5, "PBEsol": 7.09, "RPBE": 6.0}, "main_hops": [{"hop": 1, "between_forms": ["B", "A"], "atoms_that_move_A": [["Rh", 0.82]], "Rh_at_the_top": {"neighbours_A": {"Rh": [2.18, 2.33, 2.34, 2.34, 2.35, 2.58]}, "next_atom_beyond_those_A": 2.95, "Voronoi_volume_A3": 12.1, "Bader_charge_e": -0.0}, "top_over_its_two_ends_eV": {"r²SCAN": [0.02, 0.26]}, "top_over_the_lowest_form_eV": {"r²SCAN": 0.26}}], "lowest_route_in_any_direction": {"hops_in_a_repeat": 2, "repeat_A": 3.8, "highest_hop": 1, "migration_barrier_eV": {"r²SCAN": 0.26, "PBEsol": 0.18, "RPBE": 0.2}}}], "at_the_boundary": [{"defect": "the Rh vacancy", "searched": {"PET-MAD": {"starts": 42, "forms": 12, "paths": 56}, "r²SCAN": {"forms": 8, "paths": 4, "further_tops_looked_at": 4}}, "forms": [{"form": "A", "emptiest_Rh_site_before_it_was_emptied": {"height_A": 0.66, "neighbours_A": {"Rh": [2.57, 2.58, 2.58, 2.6, 2.63, 2.63, 2.69, 2.69, 2.71, 2.71, 3.01]}, "next_atom_beyond_those_A": 3.61, "Voronoi_volume_A3": 13.9}, "nearest_atom_to_that_site_now_A": 2.48, "over_the_lowest_form_eV": {"r²SCAN": 0.0}}, {"form": "B", "emptiest_Rh_site_before_it_was_emptied": {"height_A": 2.24, "neighbours_A": {"Rh": [2.57, 2.6, 2.62, 2.64, 2.64, 2.67, 2.67, 2.67, 2.67, 2.69, 2.69]}, "next_atom_beyond_those_A": 3.67, "Voronoi_volume_A3": 13.7}, "nearest_atom_to_that_site_now_A": 2.42, "over_the_lowest_form_eV": {"r²SCAN": 0.04}}, {"form": "C", "emptiest_Rh_site_before_it_was_emptied": {"height_A": 3.2, "neighbours_A": {"Rh": [2.57, 2.62, 2.62, 2.62, 2.63, 2.63, 2.64, 2.64, 2.69, 2.69, 2.69]}, "next_atom_beyond_those_A": 3.63, "Voronoi_volume_A3": 13.6}, "nearest_atom_to_that_site_now_A": 2.41, "over_the_lowest_form_eV": {"r²SCAN": 0.04}}, {"form": "D", "emptiest_Rh_site_before_it_was_emptied": {"height_A": 1.73, "neighbours_A": {"Rh": [2.59, 2.59, 2.63, 2.63, 2.66, 2.66, 2.69, 2.69, 2.71, 2.71, 2.79, 2.9]}, "next_atom_beyond_those_A": 3.73, "Voronoi_volume_A3": 13.7}, "nearest_atom_to_that_site_now_A": 2.48, "over_the_lowest_form_eV": {"r²SCAN": 0.07}}, {"form": "E", "emptiest_Rh_site_before_it_was_emptied": {"height_A": 0.06, "neighbours_A": {"Rh": [2.59, 2.59, 2.63, 2.63, 2.67, 2.67, 2.69, 2.69, 2.83, 2.83, 2.85, 2.85]}, "next_atom_beyond_those_A": 3.61, "Voronoi_volume_A3": 14.0}, "nearest_atom_to_that_site_now_A": 2.49, "over_the_lowest_form_eV": {"r²SCAN": 0.11}}, {"form": "F", "emptiest_Rh_site_before_it_was_emptied": {"height_A": 1.08, "neighbours_A": {"Rh": [2.57, 2.58, 2.58, 2.67, 2.67, 2.69, 2.69, 2.83, 2.83, 2.83, 2.83, 2.9]}, "next_atom_beyond_those_A": 3.63, "Voronoi_volume_A3": 14.1}, "nearest_atom_to_that_site_now_A": 2.44, "over_the_lowest_form_eV": {"r²SCAN": 0.12}}, {"form": "G", "emptiest_Rh_site_before_it_was_emptied": {"height_A": 4.44, "neighbours_A": {"Rh": [2.64, 2.64, 2.64, 2.64, 2.64, 2.64, 2.66, 2.66, 2.69, 2.69, 2.76, 2.76]}, "next_atom_beyond_those_A": 3.58, "Voronoi_volume_A3": 13.4}, "nearest_atom_to_that_site_now_A": 2.56, "over_the_lowest_form_eV": {"r²SCAN": 0.24}}, {"form": "H", "emptiest_Rh_site_before_it_was_emptied": {"height_A": 3.37, "neighbours_A": {"Rh": [2.65, 2.65, 2.67, 2.67, 2.67, 2.67, 2.69, 2.69, 2.69, 2.69, 2.75, 2.76]}, "next_atom_beyond_those_A": 3.78, "Voronoi_volume_A3": 13.7}, "nearest_atom_to_that_site_now_A": 2.58, "over_the_lowest_form_eV": {"r²SCAN": 0.31}}], "formation_energy_eV": {"r²SCAN": 1.32, "PBEsol": 1.51, "RPBE": 1.24}, "main_hops": [{"hop": 1, "between_forms": ["A", "A"], "atoms_that_move_A": [["Rh", 2.72]], "Rh_at_the_top": {"height_A": 0.94, "neighbours_A": {"Rh": [2.44, 2.46, 2.5, 2.51, 2.56, 2.75, 2.83]}, "next_atom_beyond_those_A": 3.17, "Voronoi_volume_A3": 16.4, "Bader_charge_e": 0.04}, "top_over_its_two_ends_eV": {"r²SCAN": [0.89, 0.89]}, "top_over_the_lowest_form_eV": {"r²SCAN": 0.89}}, {"hop": 2, "between_forms": ["A", "F"], "atoms_that_move_A": [["Rh", 2.35]], "Rh_at_the_top": {"height_A": 0.35, "neighbours_A": {"Rh": [2.41, 2.45, 2.58, 2.61, 2.74]}, "next_atom_beyond_those_A": 3.03, "Voronoi_volume_A3": 17.6, "Bader_charge_e": 0.06}, "top_over_its_two_ends_eV": {"r²SCAN": [1.21, 1.1]}, "top_over_the_lowest_form_eV": {"r²SCAN": 1.21}}, {"hop": 3, "between_forms": ["B", "F"], "atoms_that_move_A": [["Rh", 2.32]], "Rh_at_the_top": {"height_A": 1.56, "neighbours_A": {"Rh": [2.51, 2.51, 2.52, 2.52]}, "next_atom_beyond_those_A": 2.86, "Voronoi_volume_A3": 17.2, "Bader_charge_e": 0.05}, "top_over_its_two_ends_eV": {"r²SCAN": [1.25, 1.16]}, "top_over_the_lowest_form_eV": {"r²SCAN": 1.28}}, {"hop": 4, "between_forms": ["B", "A"], "atoms_that_move_A": [["Rh", 2.45]], "Rh_at_the_top": {"height_A": 1.45, "neighbours_A": {"Rh": [2.33, 2.48, 2.48]}, "next_atom_beyond_those_A": 2.89, "Voronoi_volume_A3": 17.3, "Bader_charge_e": 0.09}, "top_over_its_two_ends_eV": {"r²SCAN": [1.31, 1.35]}, "top_over_the_lowest_form_eV": {"r²SCAN": 1.35}}], "lowest_route_along_[1-10]": {"hops_in_a_repeat": 1, "repeat_A": {"[1-10]": 2.69, "[22-1]": 0.0}, "highest_hop": 1, "migration_barrier_eV": {"r²SCAN": 0.89, "PBEsol": 0.98, "RPBE": 0.84}}, "lowest_route_along_[22-1]": {"hops_in_a_repeat": 6, "repeat_A": {"[1-10]": 2.69, "[22-1]": 11.4}, "highest_hop": 4, "migration_barrier_eV": {"r²SCAN": 1.35, "PBEsol": 1.42, "RPBE": 1.23}}}, {"defect": "the Rh interstitial", "searched": {"PET-MAD": {"starts": 98, "forms": 4, "paths": 62}, "r²SCAN": {"forms": 4, "paths": 3, "further_tops_looked_at": 9}}, "forms": [{"form": "A", "Rh_atom_farthest_off_a_site": {"height_A": 1.05, "neighbours_A": {"Rh": [2.34, 2.34, 2.35, 2.49, 2.55, 2.66, 2.78, 2.9]}, "next_atom_beyond_those_A": 3.0, "Voronoi_volume_A3": 13.4, "from_the_nearest_Rh_site_A": 1.44, "Bader_charge_e": 0.01}, "host_atoms_well_off_their_sites": 2, "over_the_lowest_form_eV": {"r²SCAN": 0.0}}, {"form": "B", "Rh_atom_farthest_off_a_site": {"height_A": 1.74, "neighbours_A": {"Rh": [2.29, 2.33, 2.44, 2.56, 2.72, 2.78, 2.8, 2.81]}, "next_atom_beyond_those_A": 3.0, "Voronoi_volume_A3": 14.1, "from_the_nearest_Rh_site_A": 1.2, "Bader_charge_e": 0.02}, "host_atoms_well_off_their_sites": 2, "over_the_lowest_form_eV": {"r²SCAN": 0.0}}, {"form": "C", "Rh_atom_farthest_off_a_site": {"height_A": 2.51, "neighbours_A": {"Rh": [2.35, 2.35, 2.41, 2.63, 2.66, 2.66, 2.67]}, "next_atom_beyond_those_A": 3.21, "Voronoi_volume_A3": 14.7, "from_the_nearest_Rh_site_A": 1.43, "Bader_charge_e": 0.05}, "host_atoms_well_off_their_sites": 3, "over_the_lowest_form_eV": {"r²SCAN": 0.01}}, {"form": "D", "Rh_atom_farthest_off_a_site": {"height_A": 1.11, "neighbours_A": {"Rh": [2.39, 2.4, 2.53, 2.56, 2.56, 2.6, 2.61, 2.64, 2.66]}, "next_atom_beyond_those_A": 3.6, "Voronoi_volume_A3": 13.4, "from_the_nearest_Rh_site_A": 1.44, "Bader_charge_e": -0.03}, "host_atoms_well_off_their_sites": 3, "over_the_lowest_form_eV": {"r²SCAN": 0.12}}], "formation_energy_eV": {"r²SCAN": 2.98, "PBEsol": 3.41, "RPBE": 2.83}, "main_hops": [{"hop": 1, "between_forms": ["A", "A"], "atoms_that_move_A": [["Rh", 0.58]], "Rh_at_the_top": {"height_A": 1.94, "neighbours_A": {"Rh": [2.47, 2.54, 2.72, 2.73, 2.73, 2.74, 2.77, 2.8, 2.83, 3.04, 3.07]}, "next_atom_beyond_those_A": 3.16, "Voronoi_volume_A3": 15.1, "Bader_charge_e": 0.01}, "top_over_its_two_ends_eV": {"r²SCAN": [0.05, 0.05]}, "top_over_the_lowest_form_eV": {"r²SCAN": 0.05}}, {"hop": 2, "between_forms": ["A", "C"], "atoms_that_move_A": [["Rh", 0.92]], "Rh_at_the_top": {"height_A": 2.61, "neighbours_A": {"Rh": [2.33, 2.39, 2.41, 2.56, 2.63, 2.69, 2.89]}, "next_atom_beyond_those_A": 3.03, "Voronoi_volume_A3": 14.5, "Bader_charge_e": 0.04}, "top_over_its_two_ends_eV": {"r²SCAN": [0.05, 0.04]}, "top_over_the_lowest_form_eV": {"r²SCAN": 0.05}}, {"hop": 3, "between_forms": ["A", "A"], "atoms_that_move_A": [["Rh", 2.05], ["Rh", 1.86], ["Rh", 1.26], ["Rh", 1.17]], "Rh_at_the_top": {"height_A": 1.42, "neighbours_A": {"Rh": [2.32, 2.35, 2.37, 2.5, 2.65, 2.66, 2.78, 2.86]}, "next_atom_beyond_those_A": 2.97, "Voronoi_volume_A3": 13.5, "Bader_charge_e": 0.01}, "top_over_its_two_ends_eV": {"r²SCAN": [0.32, 0.32]}, "top_over_the_lowest_form_eV": {"r²SCAN": 0.32}}], "lowest_route_along_[1-10]": {"hops_in_a_repeat": 3, "repeat_A": {"[1-10]": 5.38, "[22-1]": 0.0}, "highest_hop": 2, "migration_barrier_eV": {"r²SCAN": 0.05, "PBEsol": 0.09, "RPBE": 0.06}}, "lowest_route_along_[22-1]": {"hops_in_a_repeat": 4, "repeat_A": {"[1-10]": 2.69, "[22-1]": 11.4}, "highest_hop": 3, "migration_barrier_eV": {"r²SCAN": 0.32, "PBEsol": 0.39, "RPBE": 0.32}}}], "result": {"in the perfect crystal": {"carried_in_r²SCAN_by": "the Rh vacancy", "activation_energy_eV": {"r²SCAN": 3.7, "PBEsol": 4.07, "RPBE": 3.44}}, "along [1-10]": {"carried_in_r²SCAN_by": "the Rh vacancy", "activation_energy_eV": {"r²SCAN": 2.21, "PBEsol": 2.48, "RPBE": 2.08}}, "along [22-1]": {"carried_in_r²SCAN_by": "the Rh vacancy", "activation_energy_eV": {"r²SCAN": 2.67, "PBEsol": 2.93, "RPBE": 2.47}}, "easiest_direction_less_the_perfect_crystal_eV": {"r²SCAN": -1.49, "PBEsol": -1.59, "RPBE": -1.36}, "agreement": "The methods agree on the sign. In r²SCAN, PBEsol and RPBE the activation energy is lower along the boundary. They span 0.23 eV, or 14% of the largest.", "log10_rates": {"about": "The common logarithm of (kT/h) exp(−E/kT), per second, with that activation energy as E. The prefactor is assumed, and entropies and correlation are left out, so it may be off by a few powers of ten.", "at_100_C": {"easiest direction": {"r²SCAN": -17.0, "PBEsol": -20.6, "RPBE": -15.2, "spread": 5.4}, "perfect crystal": {"r²SCAN": -37.1, "PBEsol": -42.1, "RPBE": -33.6, "spread": 8.5}}, "at_400_C": {"easiest direction": {"r²SCAN": -3.4, "PBEsol": -5.4, "RPBE": -2.4, "spread": 3.0}, "perfect crystal": {"r²SCAN": -14.6, "PBEsol": -17.3, "RPBE": -12.6, "spread": 4.7}}}}, "structures": {"of": "the Rh vacancy, at the boundary, relaxed in r²SCAN", "cell_A": [[10.7498, 0.0, 0.0], [5.3749, 11.4019, 0.0], [0.0, 0.0, 24.5042]], "boundary_at_z_A": 12.25, "symbols": "Rh Rh Rh Rh Rh Rh Rh Rh Rh Rh Rh Rh Rh Rh Rh Rh Rh Rh Rh Rh Rh Rh Rh Rh Rh Rh Rh Rh Rh Rh Rh Rh Rh Rh Rh Rh Rh Rh Rh Rh Rh Rh Rh Rh Rh Rh Rh Rh Rh Rh Rh Rh Rh Rh Rh Rh Rh Rh Rh Rh Rh Rh Rh Rh Rh Rh Rh Rh Rh Rh Rh Rh Rh Rh Rh Rh Rh Rh Rh Rh Rh Rh Rh Rh Rh Rh Rh Rh Rh Rh Rh Rh Rh Rh Rh Rh Rh Rh Rh Rh Rh Rh Rh Rh Rh Rh Rh Rh Rh Rh Rh Rh Rh Rh Rh Rh Rh Rh Rh Rh Rh Rh Rh Rh Rh Rh Rh Rh Rh Rh Rh Rh Rh Rh Rh Rh Rh Rh Rh Rh Rh Rh Rh Rh Rh Rh Rh Rh Rh Rh Rh Rh Rh Rh Rh Rh Rh Rh Rh Rh Rh Rh Rh Rh Rh Rh Rh Rh Rh Rh Rh Rh Rh Rh Rh Rh Rh Rh Rh Rh Rh Rh Rh Rh Rh Rh Rh Rh Rh Rh Rh Rh Rh Rh Rh Rh Rh Rh Rh Rh Rh Rh Rh Rh Rh Rh Rh Rh Rh Rh Rh Rh Rh Rh Rh", "lowest_form_A": [[0.67, 2.84, 0.06], [0.67, 10.68, 0.66], [0.67, 6.33, 1.08], [2.02, 1.38, 1.73], [0.67, 7.08, 22.78], [2.02, 0.63, 23.42], [2.02, 4.98, 23.85], [2.02, 8.54, 24.44], [3.36, 2.84, 0.06], [3.36, 10.68, 0.66], [3.36, 6.33, 1.08], [4.7, 1.38, 1.73], [3.36, 7.08, 22.78], [4.7, 0.63, 23.42], [4.7, 4.98, 23.85], [4.7, 8.54, 24.44], [6.05, 2.84, 0.06], [6.05, 10.68, 0.66], [6.05, 6.33, 1.08], [7.39, 1.38, 1.73], [6.05, 7.08, 22.78], [7.39, 0.63, 23.42], [7.39, 4.98, 23.85], [7.39, 8.54, 24.44], [8.73, 2.84, 0.06], [8.73, 10.68, 0.66], [8.73, 6.33, 1.08], [10.08, 1.38, 1.73], [8.73, 7.08, 22.78], [10.08, 0.63, 23.42], [10.08, 4.98, 23.85], [10.08, 8.54, 24.44], [2.01, 4.12, 2.23], [0.67, 8.62, 2.24], [0.67, 11.06, 3.2], [2.02, 6.62, 3.38], [0.67, 2.26, 3.85], [2.02, 9.16, 4.45], [0.67, 4.72, 4.66], [2.02, 0.37, 5.34], [0.67, 7.22, 5.63], [2.01, 2.84, 6.14], [0.67, 9.87, 6.63], [2.01, 5.32, 6.94], [0.67, 0.97, 7.61], [2.01, 7.93, 7.82], [0.67, 3.44, 8.46], [2.01, 10.46, 8.89], [0.67, 6.05, 9.12], [0.67, 8.42, 10.04], [2.02, 1.57, 10.04], [2.0, 4.38, 10.56], [0.67, 10.72, 11.2], [0.67, 2.86, 12.18], [1.98, 8.45, 12.33], [2.02, 0.72, 12.9], [1.97, 5.13, 13.27], [0.67, 10.0, 13.96], [0.67, 7.27, 14.46], [2.01, 2.8, 14.47], [2.02, 0.34, 15.43], [0.67, 4.8, 15.59], [2.02, 9.14, 16.09], [0.67, 2.24, 16.68], [2.02, 6.68, 16.9], [0.67, 11.02, 17.57], [2.01, 4.18, 17.86], [0.67, 8.55, 18.37], [2.01, 1.52, 18.87], [0.67, 6.08, 19.17], [2.02, 10.43, 19.85], [0.67, 3.46, 20.05], [2.02, 7.97, 20.66], [0.67, 0.92, 21.13], [2.02, 5.36, 21.3], [2.02, 2.92, 22.26], [0.67, 9.82, 22.28], [4.7, 4.12, 2.23], [3.36, 8.62, 2.24], [3.36, 11.06, 3.2], [4.7, 6.62, 3.38], [3.36, 2.27, 3.85], [4.7, 9.16, 4.45], [3.35, 4.72, 4.67], [4.7, 0.38, 5.34], [3.36, 7.22, 5.64], [4.7, 2.85, 6.14], [3.36, 9.87, 6.63], [4.7, 5.32, 6.94], [3.36, 0.96, 7.62], [4.7, 7.93, 7.82], [3.35, 3.43, 8.43], [4.7, 10.47, 8.89], [3.36, 6.04, 9.06], [3.35, 8.46, 10.03], [4.71, 1.56, 10.04], [4.7, 4.31, 10.53], [3.36, 10.76, 11.18], [3.38, 6.41, 11.59], [3.36, 2.86, 12.19], [4.69, 8.55, 12.32], [4.71, 0.71, 12.9], [4.7, 5.06, 13.32], [3.34, 10.02, 13.95], [3.36, 7.28, 14.47], [4.7, 2.78, 14.49], [4.71, 0.34, 15.44], [3.35, 4.79, 15.6], [4.7, 9.14, 16.08], [3.36, 2.24, 16.68], [4.7, 6.68, 16.89], [3.36, 11.02, 17.57], [4.7, 4.18, 17.86], [3.36, 8.55, 18.37], [4.7, 1.52, 18.87], [3.36, 6.08, 19.17], [4.7, 10.43, 19.84], [3.36, 3.47, 20.05], [4.7, 7.97, 20.66], [3.36, 0.92, 21.13], [4.7, 5.36, 21.3], [4.7, 2.92, 22.26], [3.36, 9.82, 22.28], [7.39, 4.12, 2.23], [6.05, 8.62, 2.24], [6.05, 11.06, 3.2], [7.39, 6.62, 3.38], [6.05, 2.26, 3.85], [7.39, 9.16, 4.45], [6.05, 4.72, 4.66], [7.39, 0.38, 5.34], [6.05, 7.22, 5.63], [7.39, 2.85, 6.14], [6.05, 9.88, 6.63], [7.39, 5.32, 6.94], [6.05, 0.97, 7.61], [7.39, 7.93, 7.82], [6.05, 3.43, 8.41], [7.39, 10.47, 8.89], [6.05, 6.04, 9.06], [6.05, 8.47, 10.02], [7.39, 1.56, 10.04], [7.39, 4.31, 10.53], [6.05, 10.76, 11.18], [6.05, 6.41, 11.6], [6.05, 2.85, 12.18], [7.4, 8.55, 12.32], [7.38, 0.71, 12.9], [7.4, 5.06, 13.32], [6.05, 10.03, 13.96], [6.05, 7.28, 14.47], [7.39, 2.78, 14.48], [7.39, 0.34, 15.44], [6.05, 4.78, 15.62], [7.39, 9.14, 16.08], [6.05, 2.24, 16.69], [7.39, 6.68, 16.89], [6.05, 11.03, 17.57], [7.4, 4.18, 17.86], [6.05, 8.56, 18.37], [7.39, 1.52, 18.87], [6.05, 6.08, 19.17], [7.39, 10.43, 19.84], [6.05, 3.47, 20.05], [7.39, 7.97, 20.66], [6.05, 0.92, 21.12], [7.39, 5.36, 21.3], [7.39, 2.92, 22.26], [6.05, 9.82, 22.28], [10.08, 4.12, 2.23], [8.73, 8.62, 2.24], [8.73, 11.06, 3.2], [10.08, 6.62, 3.38], [8.74, 2.27, 3.85], [10.08, 9.16, 4.45], [8.74, 4.72, 4.67], [10.08, 0.37, 5.34], [8.74, 7.22, 5.64], [10.08, 2.84, 6.14], [8.73, 9.87, 6.63], [10.08, 5.32, 6.94], [8.73, 0.96, 7.62], [10.09, 7.93, 7.82], [8.74, 3.43, 8.43], [10.09, 10.46, 8.89], [8.74, 6.04, 9.07], [8.74, 8.46, 10.03], [10.08, 1.57, 10.04], [10.09, 4.38, 10.56], [8.74, 10.76, 11.18], [8.72, 6.41, 11.59], [8.74, 2.86, 12.19], [10.11, 8.45, 12.33], [10.07, 0.72, 12.9], [10.12, 5.13, 13.27], [8.75, 10.02, 13.95], [8.73, 7.28, 14.47], [10.08, 2.8, 14.47], [10.07, 0.34, 15.43], [8.74, 4.79, 15.6], [10.08, 9.14, 16.09], [8.74, 2.24, 16.68], [10.08, 6.68, 16.9], [8.73, 11.02, 17.57], [10.08, 4.18, 17.86], [8.73, 8.55, 18.37], [10.08, 1.52, 18.87], [8.73, 6.08, 19.17], [10.08, 10.43, 19.85], [8.73, 3.47, 20.05], [10.08, 7.97, 20.66], [8.73, 0.92, 21.13], [10.08, 5.36, 21.3], [10.08, 2.92, 22.26], [8.73, 9.82, 22.28]], "top_of_the_easiest_route_A": [[0.67, 2.84, 0.06], [0.67, 10.68, 0.66], [0.67, 6.33, 1.08], [2.02, 1.38, 1.73], [0.67, 7.08, 22.78], [2.02, 0.63, 23.42], [2.02, 4.98, 23.85], [2.02, 8.54, 24.44], [3.36, 2.84, 0.06], [3.36, 10.68, 0.66], [3.36, 6.33, 1.08], [4.7, 1.38, 1.73], [3.36, 7.08, 22.78], [4.7, 0.63, 23.42], [4.7, 4.98, 23.85], [4.7, 8.54, 24.44], [6.05, 2.84, 0.06], [6.05, 10.68, 0.66], [6.05, 6.33, 1.08], [7.39, 1.38, 1.73], [6.05, 7.08, 22.78], [7.39, 0.63, 23.42], [7.39, 4.98, 23.85], [7.39, 8.54, 24.44], [8.73, 2.84, 0.06], [8.73, 10.68, 0.66], [8.73, 6.33, 1.08], [10.08, 1.38, 1.73], [8.73, 7.08, 22.78], [10.08, 0.63, 23.42], [10.08, 4.98, 23.85], [10.08, 8.54, 24.44], [2.02, 4.12, 2.23], [0.68, 8.62, 2.24], [0.68, 11.06, 3.2], [2.02, 6.61, 3.38], [0.67, 2.26, 3.85], [2.02, 9.16, 4.45], [0.68, 4.72, 4.67], [2.03, 0.36, 5.33], [0.68, 7.22, 5.64], [2.02, 2.83, 6.13], [0.68, 9.86, 6.63], [2.02, 5.31, 6.94], [0.69, 0.96, 7.6], [2.02, 7.92, 7.83], [0.66, 3.42, 8.4], [2.02, 10.45, 8.89], [0.71, 6.02, 9.16], [0.7, 8.42, 10.08], [2.03, 1.5, 10.03], [2.0, 4.17, 10.45], [0.67, 10.75, 11.18], [0.66, 2.87, 12.2], [1.99, 8.66, 12.37], [2.01, 0.73, 12.9], [1.98, 5.17, 13.35], [0.64, 10.04, 14.0], [0.66, 7.3, 14.48], [2.01, 2.81, 14.48], [2.0, 0.34, 15.43], [0.66, 4.81, 15.6], [2.01, 9.15, 16.1], [0.67, 2.25, 16.68], [2.0, 6.69, 16.91], [0.66, 11.04, 17.58], [2.01, 4.19, 17.87], [0.66, 8.56, 18.38], [2.01, 1.54, 18.87], [0.66, 6.09, 19.18], [2.01, 10.44, 19.85], [0.66, 3.47, 20.06], [2.01, 7.98, 20.66], [0.67, 0.93, 21.13], [2.01, 5.37, 21.3], [2.01, 2.93, 22.26], [0.67, 9.83, 22.28], [4.7, 4.12, 2.24], [3.36, 8.62, 2.24], [3.36, 11.06, 3.2], [4.71, 6.62, 3.38], [3.36, 2.26, 3.85], [4.71, 9.16, 4.45], [3.36, 4.72, 4.66], [4.71, 0.36, 5.34], [3.36, 7.22, 5.64], [4.71, 2.83, 6.13], [3.36, 9.86, 6.63], [4.72, 5.3, 6.92], [3.37, 0.94, 7.61], [4.7, 7.92, 7.82], [3.38, 3.4, 8.4], [4.72, 10.48, 8.88], [3.38, 6.01, 9.06], [3.38, 8.47, 10.04], [4.71, 1.56, 10.05], [4.69, 4.36, 10.55], [3.37, 10.78, 11.17], [2.36, 6.49, 11.31], [3.35, 2.87, 12.19], [4.64, 8.44, 12.34], [4.7, 0.73, 12.9], [4.61, 5.16, 13.26], [3.36, 10.04, 13.98], [3.34, 7.3, 14.5], [4.69, 2.82, 14.47], [4.69, 0.37, 15.44], [3.34, 4.81, 15.6], [4.7, 9.16, 16.09], [3.34, 2.26, 16.68], [4.69, 6.69, 16.9], [3.35, 11.04, 17.58], [4.69, 4.19, 17.86], [3.35, 8.56, 18.38], [4.69, 1.54, 18.87], [3.35, 6.09, 19.18], [4.7, 10.44, 19.85], [3.35, 3.47, 20.05], [4.7, 7.98, 20.66], [3.35, 0.93, 21.13], [4.7, 5.37, 21.3], [4.7, 2.93, 22.26], [3.36, 9.83, 22.28], [7.39, 4.12, 2.24], [6.05, 8.62, 2.24], [6.05, 11.06, 3.2], [7.4, 6.62, 3.38], [6.05, 2.26, 3.85], [7.4, 9.15, 4.44], [6.06, 4.71, 4.64], [7.4, 0.36, 5.34], [6.05, 7.21, 5.64], [7.4, 2.84, 6.14], [6.05, 9.86, 6.63], [7.4, 5.31, 6.94], [6.06, 0.95, 7.62], [7.4, 7.92, 7.82], [6.05, 3.41, 8.43], [7.4, 10.44, 8.88], [6.05, 6.02, 9.06], [6.04, 8.46, 10.03], [7.39, 1.56, 10.04], [7.39, 4.3, 10.53], [6.05, 10.76, 11.18], [6.05, 6.4, 11.58], [6.04, 2.86, 12.19], [7.38, 8.54, 12.32], [7.38, 0.72, 12.91], [7.37, 5.06, 13.32], [6.02, 10.02, 13.94], [6.04, 7.29, 14.47], [7.38, 2.79, 14.49], [7.38, 0.36, 15.45], [6.03, 4.81, 15.59], [7.38, 9.15, 16.08], [6.03, 2.25, 16.69], [7.38, 6.69, 16.89], [6.04, 11.04, 17.57], [7.38, 4.2, 17.85], [6.04, 8.56, 18.37], [7.38, 1.53, 18.87], [6.04, 6.09, 19.17], [7.38, 10.43, 19.85], [6.04, 3.48, 20.05], [7.38, 7.98, 20.66], [6.04, 0.93, 21.13], [7.38, 5.37, 21.3], [7.39, 2.93, 22.26], [6.04, 9.83, 22.28], [10.08, 4.12, 2.23], [8.74, 8.62, 2.24], [8.74, 11.06, 3.2], [10.09, 6.61, 3.38], [8.74, 2.26, 3.85], [10.08, 9.15, 4.45], [8.74, 4.72, 4.66], [10.08, 0.36, 5.33], [8.74, 7.22, 5.64], [10.08, 2.84, 6.14], [8.74, 9.85, 6.64], [10.1, 5.32, 6.96], [8.74, 0.96, 7.62], [10.11, 7.91, 7.84], [8.74, 3.42, 8.42], [10.1, 10.44, 8.9], [8.75, 6.03, 9.07], [8.75, 8.45, 10.04], [10.08, 1.57, 10.04], [10.08, 4.34, 10.55], [8.74, 10.75, 11.18], [8.72, 6.4, 11.6], [8.73, 2.86, 12.2], [10.1, 8.47, 12.34], [10.08, 0.73, 12.91], [10.12, 5.14, 13.27], [8.73, 10.03, 13.96], [8.72, 7.29, 14.48], [10.07, 2.81, 14.48], [10.07, 0.36, 15.44], [8.73, 4.8, 15.6], [10.06, 9.16, 16.1], [8.73, 2.25, 16.69], [10.06, 6.69, 16.9], [8.72, 11.04, 17.58], [10.07, 4.19, 17.87], [8.72, 8.56, 18.37], [10.07, 1.54, 18.87], [8.73, 6.09, 19.17], [10.07, 10.44, 19.85], [8.72, 3.48, 20.05], [10.07, 7.98, 20.66], [8.73, 0.93, 21.13], [10.07, 5.37, 21.3], [10.07, 2.93, 22.26], [8.73, 9.83, 22.28]]}, "run_times": ["search for forms and paths on the learned potential PET-MAD, 2 runs (215 to 217 atoms): 673 to 1,619 s each on 16 vCPUs (AMD EPYC, Intel Xeon).", "r²SCAN relaxations of forms, paths and saddles in the DFT code, 20 runs (215 to 217 atoms): 193 to 5,262 s each on 16 vCPUs (AMD EPYC).", "search for forms and paths on the learned potential PET-MAD, 12 runs (107 to 217 atoms): 2 to 1,868 s each on 8 vCPUs (AMD EPYC, Intel Xeon).", "r²SCAN single point, with a search for lower electronic states, in the DFT code, 24 runs (107 to 217 atoms): 33 to 149 s each on one H200.", "PBEsol stresses of the perfect crystal, for its lattice, in the DFT code (1 atoms): 6 s on 16 vCPUs (AMD EPYC).", "PBEsol single point, with a search for lower electronic states, in the DFT code, 10 runs (215 to 217 atoms): 34 to 45 s each on one H200.", "RPBE stresses of the perfect crystal, for its lattice, in the DFT code (1 atoms): 5 s on 16 vCPUs (AMD EPYC).", "RPBE single point, with a search for lower electronic states, in the DFT code, 10 runs (215 to 217 atoms): 36 to 45 s each on one H200.", "r²SCAN relaxations of forms, paths and saddles in the DFT code, 6 runs (107 to 109 atoms): 347 to 619 s each on 8 vCPUs (AMD EPYC).", "PBEsol single point, with a search for lower electronic states, in the DFT code, 5 runs (107 to 109 atoms): 139 to 403 s each on 8 vCPUs (AMD EPYC).", "RPBE single point, with a search for lower electronic states, in the DFT code, 5 runs (107 to 109 atoms): 245 to 458 s each on 8 vCPUs (AMD EPYC).", "r²SCAN single point, with a search for lower electronic states, in the DFT code, 2 runs (109 atoms): 35 to 36 s each on one H100."]}